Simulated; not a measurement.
{"formula": "NiRh4Ga3", "space_group": "R-3m", "property": "Bader charges", "method": {"name": "r²SCAN, with Bader's analysis of the density", "program": "our DFT code", "known_error": "In our tests on over 100 crystals, our DFT code's and VASP's mean charges of an element differed by 0.01 e in the median, and by about 0.3 e at most, in perchlorates, where our DFT code's match a calculation with all the electrons."}, "notes": ["A Bader charge is not an oxidation state: in a salt it's usually smaller, and in an alloy it also counts how the atoms share the space.", "Our own script averages the atoms' charges, and gives any maximum of the density on a bond between two like atoms of a non-metal or metalloid to those atoms.", "Electrons between the atoms, as in an electride, count as an atom's unless the density has a maximum there.", "The remaining notes are on the crystal's structure and ground state.", "r²SCAN can give a metal moments that are too large, or that the real one lacks, and can choose the wrong order."], "caution": "The crystal's structure or ground state is in some doubt; see the notes after the results.", "values": {"mean_charges_e": {"Ni": 0.28, "Rh": -0.57, "Ga": 0.67}, "mean_basin_volumes_Å3": {"Ni": 10.5, "Rh": 15.9, "Ga": 10.6}}, "structure": {"cell": {"a": 4.21, "c": 20.706}, "sites": [["Ni", "3a", 0, 0, 0], ["Rh", "6c", 0, 0, 0.1262], ["Rh", "6c", 0, 0, 0.3775], ["Ga", "3b", 0, 0, 0.5], ["Ga", "6c", 0, 0, 0.2549]], "relaxed_in": "r²SCAN", "starting_structure": "a guess, made by putting other elements into another crystal's structure, and relaxing or resizing it with learned potentials"}, "ground_state": {"method": "r²SCAN", "program": "our DFT code", "energy_above_hull_meV_per_atom": 0, "magnetic_order": "ferromagnetic"}, "notes_on_the_results": {"notes": ["The remaining notes are on the crystal's structure and ground state.", "Learned potentials relaxed some other structures of this formula and put them higher, and DFT didn't calculate them, so one may still be lower.", "A non-collinear magnetic order, of which none was calculated, is likely to be lower."]}, "run_times": {"this_property": ["Our DFT code, r²SCAN single point with Bader charges (8 atoms, 864 k-points, spin-polarised): 81 s on 4 vCPUs (AMD EPYC)."]}}